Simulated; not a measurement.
{"formula": "La9InGe3S21", "space_group": "R3", "property": "Bader charges", "method": {"name": "r²SCAN, with Bader's analysis of the density", "program": "our DFT code", "known_error": "In our tests on over 100 crystals, our DFT code's and VASP's mean charges of an element differed by 0.01 e in the median, and by about 0.3 e at most, in perchlorates, where our DFT code's match a calculation with all the electrons."}, "notes": ["Sites are numbered by element in the order of the structure's list, and are given only where an element's atoms differ by 0.05 e or more.", "A Bader charge is not an oxidation state: in a salt it's usually smaller, and in an alloy it also counts how the atoms share the space.", "Our own script averages the atoms' charges, and gives any maximum of the density on a bond between two like atoms of a non-metal or metalloid to those atoms.", "The remaining notes are on the crystal's structure and ground state.", "The gap in r²SCAN is typically 20 to 30% too narrow, by our tests."], "structure": {"cell": {"a": 18.019, "c": 17.584}, "sites": [["La", "9b", 0.0325, 0.1988, 0], ["La", "9b", 0.0353, 0.1878, 0.6625], ["La", "9b", 0.038, 0.2011, 0.3248], ["La", "9b", 0.1681, 0.7014, 0.4922], ["La", "9b", 0.1697, 0.7037, 0.1656], ["La", "9b", 0.1802, 0.7011, 0.8296], ["In", "3a", 0, 0, 0.4074], ["In", "3a", 0, 0, 0.9075], ["Ge", "9b", 0.0005, 0.6697, 0.0238], ["Ge", "9b", 0.0038, 0.3345, 0.5238], ["S", "9b", 0.0056, 0.6691, 0.8998], ["S", "9b", 0.0068, 0.3385, 0.3998], ["S", "9b", 0.0163, 0.5611, 0.4065], ["S", "9b", 0.0245, 0.1346, 0.4855], ["S", "9b", 0.0242, 0.1354, 0.8276], ["S", "9b", 0.025, 0.566, 0.7411], ["S", "9b", 0.0248, 0.5695, 0.0733], ["S", "9b", 0.0267, 0.1464, 0.1583], ["S", "9b", 0.121, 0.3529, 0.9077], ["S", "9b", 0.1234, 0.3607, 0.239], ["S", "9b", 0.1247, 0.3521, 0.5743], ["S", "9b", 0.1335, 0.1117, 0.9861], ["S", "9b", 0.1362, 0.1092, 0.3272], ["S", "9b", 0.1472, 0.1202, 0.6579]], "relaxed_in": "r²SCAN", "starting_structure": "a guess, made by putting other elements into another crystal's structure, and relaxing or resizing it with learned potentials"}, "values": {"mean_charges_e": {"La": 1.96, "In": 1.37, "Ge": 1.44, "S": -1.11}, "charges_of_unlike_sites_e": {"S1": -1.04, "S2": -1.04, "S3": -1.02, "S4": -1.2, "S5": -1.21, "S6": -1.03, "S7": -1.03, "S8": -1.24, "S9": -1.02, "S10": -1.03, "S11": -1.03, "S12": -1.2, "S13": -1.21, "S14": -1.25}, "mean_basin_volumes_Å3": {"La": 20.9, "In": 14.9, "Ge": 12.0, "S": 27.9}}, "ground_state": {"method": "r²SCAN", "program": "our DFT code", "energy_above_hull_meV_per_atom": 0, "magnetic_order": "none"}, "run_times": {"this_property": ["Our DFT code, r²SCAN single point with Bader charges (68 atoms, 28 k-points): 1.8 min on 16 vCPUs (Intel Xeon)."]}}